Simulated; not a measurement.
{"formula": "Sr4IrGa", "space_group": "C2/c", "property": "plasma frequency and Fermi velocity", "method": {"name": "r²SCAN", "program": "The DFT code and BoltzTraP2 26.3.1", "known_error": "In our tests on 28 metals, its plasma frequencies missed the measured ones by 13% in the median and were mostly too high, most of all in the magnets Fe and FeSn, at 1.7 and 2.6 times the measured."}, "notes": ["BoltzTraP2 interpolated the bands from 1208 irreducible k-points. The sums over the Fermi surface are at 300 K, without spin–orbit coupling. The plasma frequency is Drude's, unscreened. All electrons are taken to have one mean free path λ, which isn't calculated. Correlations that make electrons heavier are left out."], "structure": {"cell": {"a": 8.977, "b": 14.004, "c": 6.723, "beta": 105.13}, "sites": [["Sr", "8f", 0.108, 0.1663, 0.0349], ["Sr", "8f", 0.2081, 0.4294, 0.4179], ["Ir", "4e", 0, 0.0012, 0.25], ["Ga", "4e", 0, 0.6367, 0.25]], "relaxed_in": "r²SCAN", "starting_structure": "a guess, made by putting other elements into a known structure and scaling its cell"}, "values": {"plasma_frequency_eV": 1.88, "rms_fermi_velocity_1e5_m_per_s": 3.7, "resistivity_times_mean_free_path_1e-16_ohm_m2": 56.2, "lowest_plasma_frequency_eV": 1.54, "highest_plasma_frequency_eV": 2.34, "resistivity_times_mean_free_path_along_best_axis_1e-16_ohm_m2": 40.5, "resistivity_times_mean_free_path_along_worst_axis_1e-16_ohm_m2": 73.4}, "ground_state": {"method": "r²SCAN", "program": "dft", "energy_above_hull_meV_per_atom": 92, "magnetic_order": "none"}, "notes_on_the_results": {"notes": ["The plasma frequency is 2.34 eV at 4° from c, 1.65 at 4° from the normal to the bc plane and 1.54 along b, with a root mean square of 1.88. On their own k-mesh, these sums have 0.33 states per eV and atom at the Fermi level.", "The resistivity times λ is 40.5 × 10⁻¹⁶ Ω m² at 4° from c, 66.1 at 4° from the normal to the bc plane and 73.4 along b, with a harmonic mean of 56.2."]}, "run_times": {"this_property": ["r²SCAN single point with band energies, 7 runs (12 atoms, 128 k-points): from 15 s (bands at 64 k-points) to 56 s (bands at 1,208 k-points) on 16 vCPUs (AMD EPYC), summing to 3.7 min.", "BoltzTraP2, band interpolation and Boltzmann transport, 4 runs (12 atoms, 7 bands): from 3 s (64 irreducible k-points) to 7 s (1,208 irreducible k-points) on 4 vCPUs (AMD EPYC), summing to 17 s.", "Together these used 61 vCPU-minutes."]}}